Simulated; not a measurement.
{"formula": "Ca4P2Te", "space_group": "I-42d", "property": "phonon spectrum", "method": {"name": "harmonic phonons by finite displacements in r²SCAN+rVV10", "program": "The DFT code for the forces and phonopy 4.13 for the interpolation, with our own scripts for the force constants and sums", "known_error": "In our tests of r²SCAN on insulators without moments, the highest optical frequency at Γ, without any longitudinal shift, was typically 1.3% from the measured one (91 crystals) and the entropy at 298 K 1.2% (62), with nine in ten within about 6 and 4%, but one soft polar mode was 30% too low."}, "notes": ["The force constants are from frozen waves at 4 distinct wavevectors, on a superlattice that is at least 15 Å across.", "The LO–TO splitting is from Born charges and ε∞ found by perturbation theory with r²SCAN.", "The optical frequencies at Γ are without the shift of the longitudinal modes.", "The sums over the modes are given whether or not the crystal survives to each temperature, and leave out anharmonicity and thermal expansion.", "An instability between the calculated wavevectors could be missed, as could a weak one to a uniform strain.", "The Debye temperature is that of a Debye spectrum with the same mean frequency, and can lie far from the usual one, which rests on the sound waves.", "The dispersion's lines are in the reciprocal axes of the conventional cell, and run from Γ up to the wave that doubles the primitive cell. A point with * is interpolated, which is least sure for the lowest branches, and can make a real mode imaginary. At ζ = 0 the longitudinal modes have their shift for that direction.", "Wavevectors q are in the reciprocal axes of the conventional cell.", "The values leave out spin–orbit coupling.", "The remaining notes are on the crystal's structure and ground state.", "The gap in r²SCAN+rVV10 is typically 20 to 30% too narrow, by our tests."], "structure": {"cell": {"a": 8.96, "c": 8.887}, "sites": [["Ca", "16e", 0.0725, 0.1725, 0.3199], ["P", "8d", 0.3721, 0.25, 0.125], ["Te", "4a", 0, 0, 0]], "relaxed_in": "r²SCAN+rVV10", "starting_structure": "a guess, made by putting other elements into another crystal's structure, and relaxing or resizing it with learned potentials"}, "values": {"has_imaginary_modes": false, "highest_frequency_cm-1": 337, "optical_frequencies_at_gamma_cm-1": [81, 81, 88, 92, 93, 93, 106, 113, 120, 120, 137, 141, 141, 152, 164, 169, 169, 173, 177, 186, 186, 188, 195, 195, 202, 216, 222, 222, 223, 225, 232, 232, 233, 238, 246, 264, 277, 277, 281], "highest_longitudinal_frequency_at_gamma_cm-1": 337, "frequencies_at_zone_boundary_cm-1": {"q = (1/2, 0, 1/2)": [60, 64, 77, 78, 81, 89, 98, 101, 111, 118, 122, 130, 134, 134, 139, 149, 150, 152, 160, 163, 164, 176, 177, 182, 183, 189, 197, 200, 203, 208, 217, 217, 226, 229, 235, 243, 247, 247, 275, 283, 298, 310], "q = (0, 0, 1)": [61, 61, 80, 80, 85, 85, 85, 85, 109, 109, 118, 118, 127, 127, 153, 153, 159, 159, 170, 170, 178, 178, 181, 181, 186, 186, 205, 205, 209, 209, 217, 217, 218, 218, 238, 238, 258, 258, 267, 267, 290, 290], "q = (1/2, 1/2, 0)": [62, 62, 77, 77, 92, 92, 104, 104, 112, 112, 125, 125, 135, 135, 139, 139, 149, 149, 157, 157, 166, 166, 177, 177, 185, 185, 204, 204, 212, 212, 223, 223, 231, 231, 238, 238, 261, 261, 270, 270, 292, 292]}, "dispersion_cm-1": {"(ζ, 0, 0)": {"ζ = 0": [0, 0, 0, 81, 81, 88, 92, 93, 95, 106, 113, 120, 121, 137, 141, 152, 155, 164, 169, 172, 173, 177, 186, 188, 188, 195, 202, 209, 216, 222, 223, 225, 231, 232, 233, 238, 246, 264, 270, 277, 281, 295], "ζ = 1/2*": [45, 49, 77, 77, 84, 91, 92, 105, 110, 112, 114, 122, 125, 129, 140, 149, 152, 160, 163, 164, 171, 171, 177, 182, 183, 199, 203, 207, 214, 214, 220, 221, 225, 231, 232, 244, 246, 267, 270, 271, 288, 294], "ζ = 1": [61, 61, 80, 80, 85, 85, 85, 85, 109, 109, 118, 118, 127, 127, 153, 153, 159, 159, 170, 170, 178, 178, 181, 181, 186, 186, 205, 205, 209, 209, 217, 217, 218, 218, 238, 238, 258, 258, 267, 267, 290, 290]}, "(ζ, ζ, 0)": {"ζ = 0": [0, 0, 0, 81, 81, 88, 92, 93, 95, 106, 113, 120, 121, 137, 141, 152, 155, 164, 169, 172, 173, 177, 186, 188, 188, 195, 202, 209, 216, 222, 223, 225, 231, 232, 233, 238, 246, 264, 270, 277, 281, 295], "ζ = 1/4*": [36, 41, 62, 79, 80, 91, 99, 100, 108, 110, 113, 124, 124, 132, 142, 145, 155, 160, 162, 163, 167, 174, 181, 181, 192, 199, 202, 203, 212, 217, 221, 223, 229, 229, 238, 242, 250, 266, 269, 273, 287, 294], "ζ = 1/2": [62, 62, 77, 77, 92, 92, 104, 104, 112, 112, 125, 125, 135, 135, 139, 139, 149, 149, 157, 157, 166, 166, 177, 177, 185, 185, 204, 204, 212, 212, 223, 223, 231, 231, 238, 238, 261, 261, 270, 270, 292, 292]}, "(0, 0, ζ)": {"ζ = 0": [0, 0, 0, 81, 81, 91, 92, 93, 93, 106, 120, 120, 122, 137, 141, 141, 152, 164, 169, 169, 173, 177, 186, 186, 190, 195, 195, 202, 216, 222, 222, 223, 225, 232, 232, 233, 238, 246, 277, 277, 281, 337], "ζ = 1/2*": [50, 50, 71, 71, 85, 87, 96, 98, 98, 104, 112, 130, 130, 142, 144, 144, 157, 163, 168, 168, 169, 178, 178, 183, 187, 187, 197, 197, 210, 213, 220, 220, 222, 230, 230, 230, 246, 250, 276, 276, 290, 322], "ζ = 1": [61, 61, 80, 80, 85, 85, 85, 85, 109, 109, 118, 118, 127, 127, 153, 153, 159, 159, 170, 170, 178, 178, 181, 181, 186, 186, 205, 205, 209, 209, 217, 217, 218, 218, 238, 238, 258, 258, 267, 267, 290, 290]}}, "density_of_states": {"bin_width_cm-1": 20, "percent_of_modes": [0, 1, 2, 7, 8, 8, 8, 10, 12, 8, 11, 10, 6, 4, 5, 1, 0]}, "mean_frequency_cm-1": 172, "mean_frequency_by_element_cm-1": {"Ca": 170, "P": 208, "Te": 103}, "debye_temperature_of_the_mean_frequency_K": 329, "widest_gap_cm-1": 0, "zero_point_energy_meV_per_atom": 31.9, "vibrational_free_energy_meV_per_atom": {"50 K": 31, "100 K": 28, "200 K": 10, "298 K": -19, "600 K": -150, "1000 K": -383}, "vibrational_entropy_J_per_K_mol_atoms": {"50 K": 2.9, "100 K": 10.4, "200 K": 23.6, "298 K": 32.6, "600 K": 49.5, "1000 K": 62.1}, "isochoric_heat_capacity_J_per_K_mol_atoms": {"50 K": 6.5, "100 K": 15.4, "200 K": 21.7, "298 K": 23.4, "600 K": 24.5, "1000 K": 24.8}, "isochoric_specific_heat_at_298_K_J_per_g_K": 0.468, "mean_on_site_force_constant_N_per_m": {"Ca": 76, "P": 86, "Te": 95}, "rms_displacement_along_one_axis_at_298_K_Å": {"Ca": 0.105, "P": 0.098, "Te": 0.093}, "rms_displacement_along_one_axis_at_0_K_Å": {"Ca": 0.054, "P": 0.055, "Te": 0.039}, "rms_displacement_by_axis_at_298_K_Å": {"Ca": {"c": 0.1, "perpendicular to c": 0.107}, "P": {"c": 0.089, "perpendicular to c": 0.101}, "Te": {"c": 0.094, "perpendicular to c": 0.092}}}, "ground_state": {"method": "r²SCAN+rVV10", "program": "dft", "energy_above_hull_meV_per_atom": 0, "magnetic_order": "none"}, "notes_on_the_results": {"notes": ["The zone's boundary is listed only where a wave doubles the cell. The softest mode there has 55% of its kinetic energy on Te and 39% on Ca, and moves the atoms mostly perpendicular to c.", "The spectrum has no gap wider than 6 cm⁻¹."]}, "run_times": {"this_property": ["r²SCAN+rVV10 single point (14 atoms, 4×4×4 k-mesh): 21 s on 4 vCPUs (AMD EPYC).", "r²SCAN+rVV10 single point, 52 runs: from 10 s (14 atoms, 4×4×4 k-mesh) to 41 s (28 atoms, 32 k-points) on 16 vCPUs (AMD EPYC), summing to 18 min.", "r²SCAN DFPT permittivity and Born charges with their ground state (14 atoms, 45 k-points, further k-points of its own for the field's response): 17 s on 16 vCPUs (AMD EPYC).", "phonopy, phonon spectrum and thermal properties from given force constants (14 atoms): 2 s on 4 vCPUs (AMD EPYC).", "phonopy, phonon density of states from given force constants (14 atoms): 2 s on 4 vCPUs (AMD EPYC).", "phonopy, phonon dispersion from given force constants (14 atoms): 2 s on 4 vCPUs (AMD EPYC).", "Together these used 4.9 vCPU-hours."]}}